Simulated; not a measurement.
{"formula": "Ba8P5Se", "space_group": "I-4", "property": "magnetic ground state among collinear orders", "method": {"name": "r²SCAN+rVV10", "program": "dft", "known_error": "On metals with no moment on V to Ni or in an f shell in our tests, it told rightly whether a magnet has a net moment or is an antiferromagnet in 4 of 7, gave moments to 7 of 18 that have no magnetic order, and made weak magnets' moments several times too large. Its competing phases and elements may have used any of our builds. Put on one zero, their energies agreed within 0.13 meV per atom in nine of ten, but about one magnetic run in fifty ended in another state."}, "notes": ["The moments are spins alone, and a site's is that within a sphere whose radius is about 0.4 of its atom's shortest bond.", "A label such as P1 counts that element's sites, in the structure's order."], "caution": "Some of these results are doubtful; see the notes after them.", "structure": {"cell": {"a": 9.759, "c": 9.722}, "sites": [["Ba", "8g", 0.0682, 0.3169, 0.941], ["Ba", "8g", 0.0719, 0.1765, 0.3069], ["P", "2a", 0, 0, 0], ["P", "8g", 0.1269, 0.2479, 0.6241], ["Se", "2c", 0, 0.5, 0.25]], "relaxed_in": "r²SCAN+rVV10", "starting_structure": "a guess, made by putting other elements into another crystal's structure, and relaxing or resizing it with learned potentials"}, "values": {"magnetic_order": "ferromagnetic", "kind_of_order_is_decided_in_this_method": false, "net_moment_μB_per_formula_unit": 0.71, "magnetisation_T": 0.018, "site_moments_μB": {"P1": 0.12, "P2": 0.1}, "spin_polarisation_at_fermi_level_percent": -47, "list_of_orders": [{"order": "parallel spins", "energy_meV_per_magnetic_atom": 0}, {"order": "no moments", "energy_meV_per_magnetic_atom": 1.1}]}, "ground_state": {"method": "r²SCAN+rVV10", "program": "dft", "energy_above_hull_meV_per_atom": 11}, "notes_on_the_results": {"notes": ["By their coarse meshes of k-points, the list's energies can be several meV off.", "The polarisation is averaged over about 0.1 eV, and is negative since it favours the minority spin.", "The magnetic order is undecided, since no order with opposed spins was tried. The values are for parallel spins. DFT often gives a metal weak moments that the real one lacks, so this one's may not be real.", "This is the lowest state found from two collinear starts. The list's distances and energies, per P, are from rougher runs with fewer k-points, on the structure relaxed from parallel spins. With the full k-points, and relaxed only where that promised a gain, the best other state lies 0.7 meV per P higher.", "The ground state's Fermi level lies about 0.3 eV below a gap of about 1.4 eV, with 1 hole between them for every 14 atoms. It isn't a half-metal: the majority spin has a gap of 1.51 eV, but the Fermi level lies 0.14 eV below it."]}}